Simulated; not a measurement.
{"what": "One Ar atom of 25 eV hits β-Si₃N₄(0001) with 6.0 NH₂ and 6.0 NH per nm², after adding 5.3 HCl per nm², along the normal, as an ion from a plasma would", "aimed_at": "a point 0.1 Å from the highest Si atom", "series": "Other records change one of the energy, the projectile, the angle, the aim and the surface.", "method": "Born–Oppenheimer dynamics on r²SCAN forces from plane-wave PAW DFT in VASP, at a cutoff of 400 eV, with the PAW files Si_GW, N_GW_new, H_GW, Cl_h and Ar_GW, the Γ point, Gaussian smearing of 0.08 eV and no dipole correction. Our script moved the atoms by velocity Verlet, with a varying time step. The slab was relaxed in r²SCAN, to forces of 0.03 eV/Å, and starts at rest, with no thermal or zero-point motion. The Ar arrives as a neutral atom with 25 eV far from the surface, and stands for an ion that has been neutralised on its way in. The atoms at the slab's back are on weak springs, with friction and a mass of at least 16 daltons, so that they take up the shock as a deep solid would. Atoms over 4.9 Å to the side of the first contact have a weaker friction, which takes up what would have spread sideways, unless the projectile has touched them or they're off their sites. Spin-polarised states are tried as atoms come loose. They're also tried every 70 steps while a bond is broken. From 326 fs on, up to 32 more trials come every four steps while a recoil of B, C, N, O, S, Se, Mo or W that has been torn from its bonds has no moment, or has come back with a high spin (when a lower one is tried), and up to 20 of them every ten steps while a bond is broken and there's no spin. A torn recoil counts as loose. If a trial's state is lower, and the atom or group that gains the moment is loose, that gets the difference back as motion, having been pulled back by too high a state. Otherwise the difference is lost. Whatever comes clear of the slab is taken out of the cell, and its energy is corrected for the rest of its way by calculating it and the slab apart. The run ends 60 fs after the last atom had 1 eV or was on its way out, or at a limit of time or steps. It goes on for up to 510 fs after the hardest collision while a halogen, or a projectile heavier than He, is driven in and most of the energy is potential, since it may then rebound. This one reached its limit at 326 fs, and was continued while something was on its way out, for up to half as long again. If a bond has changed, an atom other than H is over 2 Å from its place, or the slab has gained or lost an atom, it's then relaxed with its back held, which is a sudden quench. In the energy's account and the table of steps, what can't get away counts as it was when taken out.", "surface": "The slab was cut from the bulk crystal, with five atomic planes. Its lowest layers are held at the bulk's places, and their cut bonds are capped with H. Its top was annealed with the learned potential PET-MAD-S 1.6, and r²SCAN+rVV10 then chose among several forms. The crystal's own narrow channels run straight through the slab, to its held back. The modified layer is the lowest of 12,203 structures that a search on learned potentials tried, of which r²SCAN+rVV10 in our DFT code relaxed and ranked the best. It needn't be the form that a plasma leaves. The cell is Si₄₅Cl₈N₆₉H₅₃, over 150 Å², and 12.7 Å thick. Here only 60 atoms count as its back, and the rest are free. Before the impact, as judged by distance, 3 of the cell's 8 Cl atoms are already bonded to the host (as 3 SiCl), and these molecules or ions lie loose on it: 5 Cl and 3 NH₄.", "known_errors": "This is one trajectory, and no yield or mean. The first collision changes smoothly with the aim and the energy, but what leaves and what damage stays can change wholly with a shift of a few tenths of an Å, as a real surface's vibrations would bring. The surface is undamaged, where one under a plasma is soon disordered. The electrons stay in their ground state, so an ion's neutralisation energy and any heating of the electrons are left out. Along the part of its path that lies no more than 1 Å outside the slab, Lindhard and Scharff's formula puts the projectile's loss to them at 1.9 eV (8% of its energy), which is only a rough guide for so slow an atom, and ignores the slab's gap, which should lessen it. The usual cells' sizes and frictions were tested with the learned potential NEP89 and a ZBL repulsion, on 780 impacts of Ar at 25 to 75 eV on 13 surfaces, against cells of about 800 to 1,500 atoms, which for the amorphous ones were wider but no deeper. The projectile's fate was the same in 97%, and the energy that it kept differed by a mean 0.4% of the impact's. Where either cell lost an atom off its top, both lost as many in about 70%. The counts of broken bonds differed by 28% of their mean. This sort of impact hasn't been checked against measurements.", "doubts": ["Some of these results are doubtful; see the notes after them."], "depths": "Depths count down from the host's top, which is the highest atom of its own elements in the slab at rest, outside any loose molecule, and are negative above that. Bonds are judged by distance.", "first_atoms_near_the_line_of_flight_in_r²SCAN": [{"atom": "H", "depth_Å": -4.09, "off_the_line_by_Å": 1.22, "bonded_to": "1 N", "its_shortest_bond_Å": 1.02, "Bader_charge_e": 0.52}, {"atom": "H", "depth_Å": -3.06, "off_the_line_by_Å": 0.33, "bonded_to": "1 N", "its_shortest_bond_Å": 1.05, "Bader_charge_e": 0.57}, {"atom": "N", "depth_Å": -3.12, "off_the_line_by_Å": 0.95, "bonded_to": "4 H", "its_shortest_bond_Å": 1.02, "Bader_charge_e": -1.47}, {"atom": "H", "depth_Å": -2.55, "off_the_line_by_Å": 1.38, "bonded_to": "1 N", "its_shortest_bond_Å": 1.06, "Bader_charge_e": 0.57}], "outcome_in_r²SCAN": "The Ar is reflected, and keeps 3.71 eV (14.8% of its energy). Knocked clear, but too slow to get away: NH₄ (loose before the impact). Once relaxed, atoms of the slab that have moved by over 1 Å: 3 Cl, 1 N and 7 H (the deepest began 0.5 Å above the host's top), of which 3 took a like atom's place (2 with no change of bonds, as when a group turns). The furthest move is 5.01 Å. Bonds between its remaining atoms that are broken: none. New ones: none.", "the_trajectory_in_r²SCAN": {"fs": 358, "steps": 438, "the_projectile's_greatest_depth_Å": -0.23, "its_closest_approaches_Å": {"Cl": 2.2, "H": 1.54, "N": 1.89, "Si": 2.38}, "what_came_clear": [{"what": "Ar", "through": "the top", "clear_after_fs": 280, "kinetic_energy_far_away_eV": 3.71, "degrees_from_the_normal": 24, "turned_by_degrees": 156, "cost_of_the_rest_of_its_way_when_taken_out_eV": 0.03}, {"what": "NH₄ (loose before the impact)", "through": "the top", "clear_after_fs": 337, "from_depths_Å": [-3.1, -4.1, -3.1, -2.8, -2.6], "lacks_along_the_normal_to_get_away_eV": 2.71, "kinetic_energy_sideways_eV": 0.33, "cost_of_the_rest_of_its_way_when_taken_out_eV": 2.73, "kinetic_energy_of_spinning_and_vibrating_then_eV": 0.73}], "greatest_kinetic_energy_of_one_of_the_slab's_atoms_eV": {"Si": {"in_the_trajectory": 0.38, "from_a_head-on_collision_of_two_free_atoms": 24.24}, "N": {"in_the_trajectory": 10.29, "from_a_head-on_collision_of_two_free_atoms": 19.22}, "H": {"in_the_trajectory": 2.24, "from_a_head-on_collision_of_two_free_atoms": 2.4}, "Cl": {"in_the_trajectory": 3.49, "from_a_head-on_collision_of_two_free_atoms": 24.91}}, "where_the_energy_is_at_the_end_eV": {"the_motion_of_all_that_left": 4.78, "the_motion_of_all_that_stayed": 5.89, "potential_energy": 8.15, "taken_up_by_friction": 7.02, "lost_by_the_total's_error": -0.84}, "some_steps": {"columns": ["fs", "the projectile's depth, Å", "its kinetic energy, eV", "its nearest atom, Å", "the slab's kinetic energy, eV", "the potential energy, eV"], "rows": [[1.2, -6.81, 25.01, "H 2.98", 0.0, -0.01], [7.1, -6.16, 24.97, "H 2.40", 0.0, 0.03], [13.0, -5.51, 24.34, "H 1.90", 0.02, 0.63], [19.0, -4.88, 21.0, "H 1.73", 0.65, 3.34], [24.0, -4.41, 15.35, "H 1.65", 3.67], [26.5, -4.21, 12.88, "H 1.71", 6.39, 5.72], [35.6, -3.6, 8.89, "H 2.10", 12.82, 3.29], [45.7, -3.03, 6.47, "H 2.16", 13.3, 5.28], [82.1, -1.31, 4.28, "H 2.04", 10.85, 9.87], [158.3, -0.82, 1.84, "H 2.14", 8.58, 13.27], [228.5, -3.17, 3.43, "H 1.76", 8.47, 9.77], [271.9, -4.86, 3.75, "H 3.11", 7.04, 9.71], [312.3, null, null, null, 6.94, 9.11], [352.5, null, null, null, 5.8, 8.36]]}}, "the_hardest_collision": {"about": "The step with the greatest force on the projectile, before anything had left. Its potential energy counts from the slab at rest and the projectile far away, and is a single point in each method on r²SCAN's structures.", "fs": 24.0, "depth_Å": -4.41, "nearest_atom": "H", "distance_Å": 1.65, "r²SCAN_force_eV_per_Å": 17.0, "the_projectile's_kinetic_energy_eV": 15.35, "potential_energy_eV": {"r²SCAN+rVV10": 5.88, "PBEsol": 5.57, "RPBE": 6.25}, "the_methods'_spread": "0.68 eV, which is 3% of the impact's energy"}, "afterwards": {"about": "The slab was relaxed in r²SCAN to forces of 0.05 eV/Å, which can leave a few tenths of an eV of strain. The lasting energy is that of this slab, and of each atom or group that was taken out, relaxed and at rest, over the untouched slab's and the free projectile's. The other methods' are single points on r²SCAN's structures.", "methods_on_its_sign": "they agree", "starting_places_with_no_like_atom_within_1_Å": "2 Cl, 2 N and 9 H", "the_furthest_moves_of_over_1_Å": ["Cl from -0.43 -2.22 2.54 to -3.11 -4.03 6.37", "Cl from -3.30 0.94 2.35 to -0.92 -2.27 2.10", "H from -4.99 -2.03 2.58 to -3.79 -4.19 2.98", "H from -3.37 -2.51 2.25 to -3.46 -3.53 4.51", "H from -3.69 -0.88 2.67 to -2.79 -2.85 3.06", "H from 1.82 -1.85 2.69 to 3.17 -3.01 2.36", "H from 3.07 -2.88 2.25 to 4.50 -2.01 2.66", "N from -3.97 -1.92 2.82 to -3.63 -3.31 3.48", "H from -0.35 6.67 0.49 to -0.38 8.15 0.69"]}, "starting_structure": {"about": "36 atoms at and beneath the first contact, relaxed in r²SCAN. All places are in Cartesian Å, with x and y from the aim, and z from the host's top. The line of flight crosses x = y = 0 at z = -1.53.", "cell": [[-6.579, 11.395, 0.0], [-6.579, -11.395, 0.0], [0.0, 0.0, 26.7]], "r²SCAN_gap_on_these_k-points_eV": 4.71, "atoms": ["H -0.26 1.19 4.09", "N -0.34 0.89 3.12", "H -0.29 -0.16 3.06", "H -1.31 1.12 2.77", "H 1.82 -1.85 2.69", "H 0.46 1.30 2.55", "Cl -0.43 -2.22 2.54", "N 2.81 -1.88 2.40", "Cl -3.30 0.94 2.35", "Cl 2.21 1.84 1.74", "H 2.93 -1.39 1.45", "H 0.04 -3.29 0.72", "H -0.70 -0.70 0.66", "H 1.40 3.81 0.46", "H 2.83 0.30 0.35", "H 1.38 -4.16 0.27", "H -0.06 3.12 0.21", "H -1.71 0.55 0.19", "H 4.24 -0.49 0.03", "N 0.52 3.92 -0.03", "N 3.23 -0.56 -0.05", "N 0.43 -3.87 -0.07", "N -1.05 -0.14 -0.12", "H 1.36 1.63 -0.76", "H -3.48 0.43 -0.88", "H -1.79 -2.16 -0.95", "N 0.97 -1.42 -1.42", "Si -0.09 -0.03 -1.53", "Si 2.68 -1.21 -1.54", "Si 0.25 -2.95 -1.63", "N 0.93 1.32 -1.64", "N -3.21 1.05 -1.65", "N -1.42 -2.76 -1.69", "Si 1.44 2.19 -3.02", "N -1.00 -0.01 -3.03", "Si -2.71 0.18 -3.04"]}, "notes_on_the_results": {"doubts": ["The total energy rose by up to 0.87 eV (3% of the impact's energy).", "The run reached its limit of steps at 326 fs, and was stopped at 358, so more might yet have happened.", "The NH₄ that was too slow to get away was taken out all the same, so the slab afterwards lacks it."]}, "run_times": ["r²SCAN relaxation in VASP (175 atoms): 1,092 s on 32 vCPUs (AMD EPYC).", "single points of a free atom or molecule in VASP, in several spin states (r²SCAN), 2 runs (1 to 5 atoms): 32 to 97 s each on 16 vCPUs (AMD EPYC, Intel Xeon).", "a leg of a r²SCAN trajectory in VASP, 5 runs (176 atoms): 4,088 to 7,327 s each on 32 vCPUs (AMD EPYC, Intel Xeon).", "single points in VASP (r²SCAN, r²SCAN+rVV10, PBEsol, RPBE), 3 runs (170 to 176 atoms): 266 to 819 s each on 32 vCPUs (AMD EPYC).", "single points of a free atom or molecule in VASP, in several spin states (r²SCAN, r²SCAN+rVV10, PBEsol, RPBE), 2 runs (1 to 5 atoms): 54 to 125 s each on 16 vCPUs (AMD EPYC, Intel Xeon).", "r²SCAN relaxation in VASP, after an impact, 2 runs (170 atoms): 4,140 to 15,601 s each on 32 vCPUs (AMD EPYC).", "r²SCAN relaxation in VASP, after an impact (5 atoms): 197 s on 4 vCPUs (AMD EPYC).", "r²SCAN single point in VASP, with Bader's charges by critic2 (175 atoms): 189 s on 32 vCPUs (Intel Xeon)."]}